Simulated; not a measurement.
{"series": "Selective deposition: Hf(NMe₂)₄ [tetrakis(dimethylamido)hafnium] on a layer of Hthd [2,2,6,6-tetramethyl-3,5-heptanedione (enol)] on each surface", "what_changes": "the surface", "about": "These values are gathered from the members' own records, and the series may have further members that aren't given here. A pair of members is compared in the methods that have both. The methods disagree on it if two put it in opposite orders, each by more than any stated margin, and it's otherwise too close to tell if one is within that margin. Signs are counted likewise. A percentage is null where the mean size is within the margin. Agreement between methods doesn't show that they're right.", "quantities": [{"quantity": "the whole precursor's adsorption energy on the full layer, in eV", "methods_and_checks": ["Plane-wave PAW DFT on slabs in the DFT code. Learned potentials proposed the structures, r²SCAN+rVV10 converged them, and any other method is a single point on those. Energies have no zero-point terms. Each member has the fastest of its searched reactions, by transition-state theory at 250 °C and 10 Pa, so the sort can change along the series. A product can fall back until its by-product leaves, or until a further step uses it up, which is assumed to take a second. An H atom that splits off an arriving molecule on a metal is assumed not to return. The layer is one packing in a small periodic cell, on an ideal slab, and a missing molecule repeats in every cell. A real layer has a range of gaps, and boundaries and dirt, and can spread aside to make room. A co-reactant can also change it, as by hydrolysing a silane's remaining ligands. So these numbers don't say whether a real film grows. No barrier in a layer has been checked against a measurement. Forty cases on layers were searched again, from another seed and with twice the effort. In r²SCAN+rVV10, 76 bound states moved by 0.06 eV on average (5% of the binding), and three were lower by 0.2 to 0.9 eV. 126 reactions' tops moved by 0.15 eV (13% of their mean distance from the gas's level): 12 were lower by 0.2 to 1.3 eV, and 14 higher by 0.2 to 1.0. So the fastest rate at 250 °C moved over a hundredfold on 17 of 75 faces. Both searches share their potentials and their rules for sites, and can miss the same path. These are calculated steps on ideal slabs, and no forecast of whether or where a film grows, even where the methods agree. A rule that we built on such steps called 22 of 50 published cases of selective deposition rightly (44%), where always saying “no selectivity” gets 25."], "members": [{"member": "amorphous HfO₂ with 6.7 OH per nm²", "r²SCAN+rVV10": -0.65, "rev-vdW-DF2": -0.57, "optB88-vdW": -0.92, "HSE06-D3(BJ)": -0.7, "ωB97M-V": -0.76}, {"member": "amorphous SiO₂ with 4.1 OH per nm²", "r²SCAN+rVV10": -0.9, "rev-vdW-DF2": -0.77, "optB88-vdW": -1.16, "HSE06-D3(BJ)": -0.9, "ωB97M-V": -1.02}, {"member": "bare Cu(111)", "r²SCAN+rVV10": -1.02, "rev-vdW-DF2": -0.83, "optB88-vdW": -1.29}, {"member": "bare Ru(0001)", "r²SCAN+rVV10": -0.68, "rev-vdW-DF2": -0.56, "optB88-vdW": -0.87}, {"member": "bare W(110)", "r²SCAN+rVV10": -0.93, "rev-vdW-DF2": -0.72, "optB88-vdW": -1.08}]}, {"quantity": "the energy of the fastest reaction's top on the full layer, from the reactants, in eV", "methods_and_checks": ["Plane-wave PAW DFT on slabs in the DFT code. Learned potentials proposed the structures, r²SCAN+rVV10 converged them, and any other method is a single point on those. Energies have no zero-point terms. Each member has the fastest of its searched reactions, by transition-state theory at 250 °C and 10 Pa, so the sort can change along the series. A product can fall back until its by-product leaves, or until a further step uses it up, which is assumed to take a second. An H atom that splits off an arriving molecule on a metal is assumed not to return. The layer is one packing in a small periodic cell, on an ideal slab, and a missing molecule repeats in every cell. A real layer has a range of gaps, and boundaries and dirt, and can spread aside to make room. A co-reactant can also change it, as by hydrolysing a silane's remaining ligands. So these numbers don't say whether a real film grows. No barrier in a layer has been checked against a measurement. Forty cases on layers were searched again, from another seed and with twice the effort. In r²SCAN+rVV10, 76 bound states moved by 0.06 eV on average (5% of the binding), and three were lower by 0.2 to 0.9 eV. 126 reactions' tops moved by 0.15 eV (13% of their mean distance from the gas's level): 12 were lower by 0.2 to 1.3 eV, and 14 higher by 0.2 to 1.0. So the fastest rate at 250 °C moved over a hundredfold on 17 of 75 faces. Both searches share their potentials and their rules for sites, and can miss the same path. These are calculated steps on ideal slabs, and no forecast of whether or where a film grows, even where the methods agree. A rule that we built on such steps called 22 of 50 published cases of selective deposition rightly (44%), where always saying “no selectivity” gets 25."], "members": [{"member": "amorphous HfO₂ with 6.7 OH per nm²", "note": "Hf(NMe₂)₄ → HfC₈H₂₄N₄(H)*, with what it took from the face in brackets. Somewhere on its path other bonds changed too, or an inhibitor was pushed up.", "r²SCAN+rVV10": 0.94, "rev-vdW-DF2": 1.21, "optB88-vdW": 0.73, "HSE06-D3(BJ)": 1.04, "ωB97M-V": 0.83}, {"member": "amorphous SiO₂ with 4.1 OH per nm²", "note": "O–H* + Hf(NMe₂)₄ → O–Hf(NMe₂)₃* + HNMe₂. Its top is a constrained structure, and no saddle.", "r²SCAN+rVV10": 0.34, "rev-vdW-DF2": 0.53, "optB88-vdW": 0.04, "HSE06-D3(BJ)": 0.37, "ωB97M-V": 0.19}, {"member": "bare Cu(111)", "note": "[C₁₁H₁₉O₂]* + Hf(NMe₂)₄ → NMe₂* + [C₁₁H₁₉O₂]Hf(NMe₂)₃*, where the inhibitor's group is in square brackets. Its product has no bond to the surface, and may desorb.", "r²SCAN+rVV10": -1.29, "rev-vdW-DF2": -1.18, "optB88-vdW": -1.61}, {"member": "bare Ru(0001)", "note": "Hf(NMe₂)₄ → C₈H₂₃HfN₄* + H*, by C–H scission. Its product has a HfC₈H₂₃N₄ with no bond to the face or the layer. Whether that would stay wasn't calculated.", "r²SCAN+rVV10": 0.69, "rev-vdW-DF2": 1.0, "optB88-vdW": 0.76}, {"member": "bare W(110)", "note": "Hf(NMe₂)₄ → C₈H₂₃HfN₄* + H*, by C–H scission, where the product has changes beyond this equation (1 more C–H bond parted). Somewhere on its path other bonds changed too, or an inhibitor was pushed up.", "r²SCAN+rVV10": 0.21, "rev-vdW-DF2": 0.35, "optB88-vdW": 0.06}]}, {"quantity": "the whole precursor's adsorption energy on the layer with one molecule missing, in eV", "methods_and_checks": ["Plane-wave PAW DFT on slabs in the DFT code. Learned potentials proposed the structures, r²SCAN+rVV10 converged them, and any other method is a single point on those. Energies have no zero-point terms. Each member has the fastest of its searched reactions, by transition-state theory at 250 °C and 10 Pa, so the sort can change along the series. A product can fall back until its by-product leaves, or until a further step uses it up, which is assumed to take a second. An H atom that splits off an arriving molecule on a metal is assumed not to return. The layer is one packing in a small periodic cell, on an ideal slab, and a missing molecule repeats in every cell. A real layer has a range of gaps, and boundaries and dirt, and can spread aside to make room. A co-reactant can also change it, as by hydrolysing a silane's remaining ligands. So these numbers don't say whether a real film grows. No barrier in a layer has been checked against a measurement. Forty cases on layers were searched again, from another seed and with twice the effort. In r²SCAN+rVV10, 76 bound states moved by 0.06 eV on average (5% of the binding), and three were lower by 0.2 to 0.9 eV. 126 reactions' tops moved by 0.15 eV (13% of their mean distance from the gas's level): 12 were lower by 0.2 to 1.3 eV, and 14 higher by 0.2 to 1.0. So the fastest rate at 250 °C moved over a hundredfold on 17 of 75 faces. Both searches share their potentials and their rules for sites, and can miss the same path. These are calculated steps on ideal slabs, and no forecast of whether or where a film grows, even where the methods agree. A rule that we built on such steps called 22 of 50 published cases of selective deposition rightly (44%), where always saying “no selectivity” gets 25."], "members": [{"member": "amorphous HfO₂ with 6.7 OH per nm²", "note": "It binds more strongly beyond a barrier to its entry.", "r²SCAN+rVV10": -1.13, "rev-vdW-DF2": -0.95, "optB88-vdW": -1.44, "HSE06-D3(BJ)": -1.31, "ωB97M-V": -1.25}, {"member": "amorphous SiO₂ with 4.1 OH per nm²", "r²SCAN+rVV10": -1.19, "rev-vdW-DF2": -0.96, "optB88-vdW": -1.43, "HSE06-D3(BJ)": -1.16, "ωB97M-V": -1.31}, {"member": "bare Cu(111)", "r²SCAN+rVV10": -1.92, "rev-vdW-DF2": -1.44, "optB88-vdW": -1.78}, {"member": "bare Ru(0001)", "r²SCAN+rVV10": -1.18, "rev-vdW-DF2": -0.92, "optB88-vdW": -1.38}, {"member": "bare W(110)", "r²SCAN+rVV10": -3.34, "rev-vdW-DF2": -2.72, "optB88-vdW": -2.79}]}, {"quantity": "the energy of the fastest reaction's top on the layer with one molecule missing, from the reactants, in eV", "methods_and_checks": ["Plane-wave PAW DFT on slabs in the DFT code. Learned potentials proposed the structures, r²SCAN+rVV10 converged them, and any other method is a single point on those. Energies have no zero-point terms. Each member has the fastest of its searched reactions, by transition-state theory at 250 °C and 10 Pa, so the sort can change along the series. A product can fall back until its by-product leaves, or until a further step uses it up, which is assumed to take a second. An H atom that splits off an arriving molecule on a metal is assumed not to return. The layer is one packing in a small periodic cell, on an ideal slab, and a missing molecule repeats in every cell. A real layer has a range of gaps, and boundaries and dirt, and can spread aside to make room. A co-reactant can also change it, as by hydrolysing a silane's remaining ligands. So these numbers don't say whether a real film grows. No barrier in a layer has been checked against a measurement. Forty cases on layers were searched again, from another seed and with twice the effort. In r²SCAN+rVV10, 76 bound states moved by 0.06 eV on average (5% of the binding), and three were lower by 0.2 to 0.9 eV. 126 reactions' tops moved by 0.15 eV (13% of their mean distance from the gas's level): 12 were lower by 0.2 to 1.3 eV, and 14 higher by 0.2 to 1.0. So the fastest rate at 250 °C moved over a hundredfold on 17 of 75 faces. Both searches share their potentials and their rules for sites, and can miss the same path. These are calculated steps on ideal slabs, and no forecast of whether or where a film grows, even where the methods agree. A rule that we built on such steps called 22 of 50 published cases of selective deposition rightly (44%), where always saying “no selectivity” gets 25."], "members": [{"member": "amorphous HfO₂ with 6.7 OH per nm²", "note": "O–H* + Hf(NMe₂)₄ → O–Hf(NMe₂)₃* + HNMe₂. Its top is a constrained structure, and no saddle. Somewhere on its path other bonds changed too, or an inhibitor was pushed up.", "r²SCAN+rVV10": -0.89, "rev-vdW-DF2": -0.55, "optB88-vdW": -1.08, "HSE06-D3(BJ)": -1.03, "ωB97M-V": -1.07}, {"member": "amorphous SiO₂ with 4.1 OH per nm²", "note": "O–H* + Hf(NMe₂)₄ → O–Hf(NMe₂)₃* + HNMe₂, where the product has changes beyond this equation (with all the products on the surface, 1 more N–H bond formed with the surface's H). Its top is a constrained structure, and no saddle. Somewhere on its path other bonds changed too, or an inhibitor was pushed up.", "r²SCAN+rVV10": -1.04, "rev-vdW-DF2": -0.84, "optB88-vdW": -1.32, "HSE06-D3(BJ)": -0.97, "ωB97M-V": -1.06}, {"member": "bare Cu(111)", "note": "Hf(NMe₂)₄ → C₈H₂₃HfN₄* + H*, by C–H scission.", "r²SCAN+rVV10": -0.98, "rev-vdW-DF2": -0.53, "optB88-vdW": -0.8}, {"member": "bare Ru(0001)", "note": "Hf(NMe₂)₄ → C₈H₂₃HfN₄* + H*, by C–H scission.", "r²SCAN+rVV10": -0.81, "rev-vdW-DF2": -0.55, "optB88-vdW": -0.93}, {"member": "bare W(110)", "note": "Hf(NMe₂)₄ → C₈H₂₃HfN₄* + H*, by C–H scission.", "r²SCAN+rVV10": -2.93, "rev-vdW-DF2": -2.34, "optB88-vdW": -2.35}]}]}